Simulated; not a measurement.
{"material": "P6/mmm YCu₅(0001) on Fm-3m GeTe(111)", "family": "metals on semiconductors and insulators", "design": {"substrate": "GeTe Fm-3m", "film": "YCu5", "fit": 1}, "method": "One abrupt interface between two stoichiometric slabs in vacuum, at 0 K, with the film strained to the substrate. Indices are on the axes of each space group's standard setting. Each crystal was relaxed beforehand in r²SCAN+rVV10 in VASP. The learned potential PET-MAD ranked its faces and endings, and with D3 chose the arrangement, and but for magnetic metals and some other magnets set the film's thinning and inner displacements and each slab's far face, which DFT holds as they are. r²SCAN+rVV10 in our DFT code (PAW, 480 eV, dipole correction) relaxed up to 6 Å on each side of the interface, and the same atoms of each slab alone, for up to three pairs of endings. The values are those of the pair with the highest work of separation less the cost of its two cuts, which is the potential's less what the bare slabs gain in DFT. Band edges are those of the unstrained bulk crystals in HSE06, plus any spin–orbit shift from r²SCAN in VASP, lined up by the atoms' potentials in each slab's middle, and followed to the interface along any field there.", "check_against_measurements": {"summary": "The barriers were compared with published measurements on 249 pairs, whatever face was measured and with a pair's two barriers related by its measured gap, and were 0.45 eV off for electrons and 0.53 for holes (root mean square), with the largest misses on wide gaps. Their differences between two substrates under one metal beat predicting none, though for electrons only narrowly without the gaps of over 5 eV, but those between two metals on one substrate didn't: they were 0.44 eV off against 0.38, though 70% of those measured at 0.2 eV or more had the right sign. The works were compared with those of 62 pairs, mostly from liquid drops on ceramics or glass and then raised by 28% (the median by which the solid metals' calculated surface energies exceed their liquids' measured surface tensions), and were 0.76 J/m² too high on average, most of all on nitrides, SiC and diamond, and their differences were worse than predicting none (1.04 against 0.54 J/m²). The dipole is unchecked. Where two metals' barriers were calculated to differ by 0.65 eV or more, the measured difference was typically a third of that, so a ranking of metals is the calculation's, and may not hold in real contacts. The 25 electron barriers that were calculated at 0.6 eV or less, with 1.5 eV or more for holes, were 0.5 eV too low on average. About a fifth of the library was added after this comparison: most of its magnets, ordered alloys and semimetals, every crystal of over 24 atoms, and those with Pr, Nd or a noble gas. Eleven electron barriers with those metals, seven of them Cr's, were then 0.77 eV off, or 0.43 without Cr on BN, which was 2.2 eV too low. Three more were stopped unfinished.", "properties": {"electron barrier": {"bar": "missed, with an error in a change of substrate of 0.63 eV, against a bar of 0.40 and 1.31 for predicting no change", "least_change_taken_as_resolved": "0.65 eV"}, "hole barrier": {"bar": "missed, with an error in a change of substrate of 0.80 eV, against a bar of 0.40 and 1.71 for predicting no change", "least_change_taken_as_resolved": "0.8 eV"}}, "failed": {"a barrier's change between two metals on one substrate": "an error of 0.44 eV, against a bar of 0.40 and 0.38 for predicting no change", "work of separation": "an error in a change of 1.04 J/m², against a bar of 0.45 and 0.54 for predicting no change"}}, "known_limit": "Against measurements of liquid metals on crystals with a gap, this method's works of separation did worse than predicting no change. They are those of ideal, clean faces, and can be many times the measured ones, above all on diamond, SiC and nitrides. Our DFT code often warns that a k-mesh, which is shifted off Γ, lacks the crystal's symmetry. For 107 bulk crystals with that warning, the HSE06 gaps were within 0.1 eV of VASP's. Its effect on the slabs is untested.", "warnings": ["Spin–orbit coupling may close or invert GeTe's gap, which these edges don't allow for, so they may be out by a few tenths of an eV.", "Nothing tests how far the two crystals would react in time, or whether this interface could be grown. Other faces, endings or oxygen contents can give very different values."], "caution": "Some of these results are doubtful; see the notes after them.", "substrate": {"formula": "GeTe", "space_group": "Fm-3m", "lattice_lengths_A": [5.945, 5.945, 5.945], "face": "(111)", "cells_in_the_ending": 2, "outer_planes_before_relaxing": "Ge, Te₂ at 1.7 Å", "on_the_relaxed_bare_face": "each element's outermost atom lies at a depth of 0.0 Å for Ge and 1.3 Å for Te", "hse06_gap_eV": 0.28, "r2scan_rvv10_gap_without_spin_orbit_coupling_eV": 0.12, "spin_orbit_coupling_included": true, "bare_ionisation_energy_eV": 4.43, "bare_electron_affinity_eV": 4.15}, "film": {"formula": "YCu5", "space_group": "P6/mmm", "lattice_lengths_A": [4.995, 4.995, 4.01], "face": "(0001)", "cells_in_the_ending": 1, "outer_planes_before_relaxing": "Cu₃, YCu₂ at 2.0 Å", "on_the_relaxed_bare_face": "each element's outermost atom lies at a depth of 0.0 Å for Cu and 1.9 Å for Y", "note": "The lattice lengths are the unstrained crystal's, and the bare levels the strained film's.", "bare_work_function_eV": 4.63}, "fit": "3 cells of YCu₅(0001) on 4 of GeTe(111), with [01-10] along [01-1], in 61.2 Å² and 110 atoms; the film is strained by −2.8% and −2.8% in the plane and +2.4% along its normal", "values": {"electron_barrier_eV": 0.12, "hole_barrier_eV": 0.16, "work_of_separation_J_per_m2": 1.86, "shortest_distance_across_A": 2.49, "interface_dipole_eV": 0.36}, "standard_errors": {"electron_barrier_eV": 0.2, "hole_barrier_eV": 0.2, "interface_dipole_eV": 0.2}, "definitions": {"electron_barrier_eV": "The substrate's conduction edge less the Fermi level.", "hole_barrier_eV": "The Fermi level less the substrate's valence edge.", "work_of_separation_J_per_m2": "The energy to part the interface into two relaxed slabs, with the film still strained.", "shortest_distance_across_A": "The shortest distance between an atom of the substrate and one of the film.", "interface_dipole_eV": "How far joining raises the film's levels against the substrate's, from where a common vacuum level puts them.", "standard_errors": "Rough allowances for tied endings, a field in a slab, charge in r²SCAN's bands or a semimetal's gap on the k-mesh. They aren't statistical, and leave out the method's own error."}, "search": ["the learned potential PET-MAD, with D3's dispersion, relaxed 32 placings of 2 pairs of endings, and has a work of separation of 2.10 J/m² for this one", "GeTe(111) is made neutral by a partly filled outer plane, and ends, before relaxing and in 2 cells of its face, in Ge, Te₂ at 1.7 Å", "YCu₅ ends, before relaxing and in one cell of its face, in Cu₃, YCu₂ at 2.0 Å"], "other_endings": ["in the same DFT with YCu₅ ending in YCu₂, Cu₃ at 2.0 Å, which ranks 0.12 J/m² behind: electron barrier 0.02 eV, hole barrier 0.26 eV, dipole +0.07 eV and work of separation 1.73 J/m², with a bare work function of 4.24 eV for YCu₅ and Cu–Ge nearest across (its joined cell's furthest atom, of Te, moved 1.81 Å; less sure, for charge in r²SCAN's own bands and a rearranged joined cell)"], "bonding": "shortest distance across 2.49 Å (Cu–Ge, the film's atom first); contacts within 1.17 times their covalent radii and 0.7 Å of both atoms' shortest: Cu–Ge 19.6 per nm² at 2.49–2.66 Å, Cu–Te 14.7 per nm² at 2.67–3.03 Å, Y–Ge 3.3 per nm² at 2.86–2.94 Å, Y–Te 1.6 per nm² at 3.34 Å", "structure": {"cell_A": [[4.204, 7.281, 0.0], [-8.407, 0.0, 0.0], [0.0, 0.0, 50.4]], "symbols": "Ge Te Te Ge Ge Te Te Ge Ge Te Te Ge Ge Te Te Ge Ge Te Te Ge Ge Te Te Ge Ge Te Te Ge Ge Te Te Ge Ge Te Te Ge Ge Te Te Ge Ge Te Te Ge Ge Te Te Ge Ge Te Te Ge Ge Te Te Ge Y Cu Cu Cu Cu Cu Y Cu Cu Cu Cu Cu Y Cu Cu Cu Cu Cu Y Cu Cu Cu Cu Cu Y Cu Cu Cu Cu Cu Y Cu Cu Cu Cu Cu Y Cu Cu Cu Cu Cu Y Cu Cu Cu Cu Cu Y Cu Cu Cu Cu Cu", "substrate_atoms": 56, "positions_from_the_learned_potential_A": [[-2.09, 6.06, 7.67], [-4.19, 4.82, 9.04], [-2.1, 1.15, 9.06], [0.01, 0.04, 10.6], [-2.1, 3.71, 11.11], [-2.1, 6.01, 12.66], [-4.2, 2.41, 12.58], [-2.1, 1.21, 14.35], [-0.0, 4.85, 14.35], [-4.2, 7.28, 16.06], [-2.1, 3.64, 16.06], [-4.2, 2.43, 17.78], [-2.1, 6.07, 17.78], [-2.1, 1.21, 19.49], [-0.0, 4.85, 19.49], [-2.1, 3.64, 21.21], [4.2, 7.28, 21.21], [-4.2, 2.43, 22.93], [-2.1, 6.07, 22.93], [-4.2, 4.85, 24.64], [-2.1, 1.21, 24.64], [-2.14, 3.65, 26.6], [4.16, 7.28, 26.32], [-1.97, 6.1, 28.24], [-4.18, 2.32, 28.22], [-4.19, 4.84, 29.67], [-2.06, 1.18, 29.8], [-1.42, 3.15, 31.62], [2.12, 6.06, 7.67], [0.01, 4.82, 9.04], [-6.3, 1.15, 9.06], [-4.2, 0.04, 10.6], [2.11, 3.71, 11.11], [2.1, 6.01, 12.66], [0.0, 2.41, 12.58], [-6.31, 1.21, 14.35], [-4.2, 4.85, 14.35], [0.0, 7.28, 16.06], [-6.31, 3.64, 16.06], [0.0, 2.43, 17.78], [2.1, 6.07, 17.78], [-6.31, 1.21, 19.49], [-4.2, 4.85, 19.49], [2.1, 3.64, 21.21], [-0.0, 7.28, 21.21], [0.0, 2.43, 22.93], [2.1, 6.07, 22.93], [0.0, 4.85, 24.64], [-6.31, 1.21, 24.64], [2.08, 3.69, 26.31], [0.01, 7.27, 26.3], [2.21, 5.98, 27.99], [-0.06, 2.46, 28.11], [0.05, 4.84, 29.8], [-5.8, 0.84, 31.19], [2.85, 5.54, 31.77], [-1.42, 3.14, 42.66], [-0.01, 0.72, 42.73], [-2.82, 0.72, 42.73], [0.69, 6.78, 40.68], [-3.51, 6.78, 40.68], [-1.41, 0.72, 40.68], [-1.41, 3.14, 38.66], [-0.01, 0.72, 38.64], [-2.81, 0.72, 38.64], [0.68, 6.79, 36.6], [-3.51, 6.79, 36.61], [-1.42, 0.72, 36.62], [-1.41, 3.15, 34.53], [-0.02, 0.73, 34.6], [-2.82, 0.72, 34.57], [0.68, 6.78, 32.47], [-3.54, 6.79, 32.57], [-1.44, 0.68, 32.47], [-5.62, 0.72, 42.66], [-0.01, 5.57, 42.73], [-2.82, 5.57, 42.73], [-3.51, 4.36, 40.68], [0.69, 4.36, 40.68], [-1.41, 5.57, 40.68], [-5.61, 0.72, 38.66], [-0.01, 5.57, 38.64], [-2.81, 5.57, 38.64], [-3.51, 4.35, 36.61], [0.69, 4.37, 36.62], [-1.41, 5.58, 36.61], [-5.61, 0.72, 34.39], [-0.01, 5.58, 34.56], [-2.79, 5.57, 34.58], [-3.46, 4.33, 32.46], [0.7, 4.39, 32.46], [-1.41, 5.61, 32.47], [2.79, 5.57, 42.66], [-4.22, 3.14, 42.73], [1.39, 3.14, 42.73], [0.69, 1.93, 40.68], [-3.51, 1.93, 40.68], [-5.61, 3.14, 40.68], [2.79, 5.57, 38.66], [-4.22, 3.15, 38.64], [1.39, 3.14, 38.64], [0.69, 1.93, 36.62], [-3.52, 1.93, 36.61], [-5.61, 3.14, 36.61], [2.8, 5.57, 34.61], [-4.2, 3.13, 34.58], [1.38, 3.15, 34.6], [0.61, 1.98, 32.56], [-3.54, 1.91, 32.49], [-5.63, 3.17, 32.57]], "relaxed_positions_A": [[-2.09, 6.06, 7.67], [-4.19, 4.82, 9.04], [-2.1, 1.15, 9.06], [0.01, 0.04, 10.6], [-2.1, 3.71, 11.11], [-2.1, 6.01, 12.66], [-4.2, 2.41, 12.58], [-2.1, 1.21, 14.35], [0.0, 4.85, 14.35], [-4.2, 7.28, 16.06], [-2.1, 3.64, 16.06], [-4.2, 2.43, 17.78], [-2.1, 6.07, 17.78], [-2.1, 1.21, 19.49], [0.0, 4.85, 19.49], [-2.1, 3.64, 21.21], [4.2, 7.28, 21.21], [-4.2, 2.43, 22.93], [-2.1, 6.07, 22.93], [-4.2, 4.85, 24.64], [-2.1, 1.21, 24.64], [-2.14, 3.66, 26.57], [4.17, 7.27, 26.3], [-1.94, 6.11, 28.2], [-4.13, 2.31, 28.23], [-4.18, 4.82, 29.64], [-2.06, 1.17, 29.75], [-1.41, 3.15, 31.6], [2.12, 6.06, 7.67], [0.01, 4.82, 9.04], [-6.3, 1.15, 9.06], [-4.2, 0.04, 10.6], [2.11, 3.71, 11.11], [2.1, 6.01, 12.66], [0.0, 2.41, 12.58], [-6.31, 1.21, 14.35], [-4.2, 4.85, 14.35], [0.0, 7.28, 16.06], [-6.31, 3.64, 16.06], [0.0, 2.43, 17.78], [2.1, 6.07, 17.78], [-6.31, 1.21, 19.49], [-4.2, 4.85, 19.49], [2.1, 3.64, 21.21], [0.0, 7.28, 21.21], [0.0, 2.43, 22.93], [2.1, 6.07, 22.93], [0.0, 4.85, 24.64], [-6.31, 1.21, 24.64], [2.07, 3.64, 26.31], [-0.03, 7.25, 26.3], [2.24, 5.98, 28.0], [-0.05, 2.44, 28.06], [0.04, 4.8, 29.75], [-5.84, 0.87, 31.15], [2.86, 5.53, 31.76], [-1.42, 3.15, 42.69], [-0.02, 0.72, 42.76], [-2.82, 0.72, 42.76], [0.68, 6.79, 40.71], [-3.52, 6.79, 40.71], [-1.42, 0.72, 40.71], [-1.42, 3.15, 38.69], [-0.02, 0.72, 38.67], [-2.82, 0.72, 38.67], [0.67, 6.79, 36.61], [-3.52, 6.79, 36.63], [-1.43, 0.72, 36.63], [-1.42, 3.14, 34.54], [-0.02, 0.72, 34.6], [-2.81, 0.74, 34.58], [0.67, 6.79, 32.55], [-3.53, 6.79, 32.56], [-1.44, 0.67, 32.46], [-5.63, 0.72, 42.69], [-0.02, 5.57, 42.76], [-2.82, 5.57, 42.76], [-3.52, 4.36, 40.71], [0.68, 4.36, 40.71], [-1.42, 5.58, 40.71], [-5.62, 0.72, 38.69], [-0.02, 5.58, 38.67], [-2.82, 5.57, 38.67], [-3.52, 4.36, 36.62], [0.67, 4.37, 36.64], [-1.42, 5.58, 36.62], [-5.61, 0.71, 34.48], [-0.02, 5.54, 34.58], [-2.82, 5.58, 34.58], [-3.43, 4.31, 32.46], [0.71, 4.4, 32.44], [-1.41, 5.63, 32.52], [2.78, 5.57, 42.69], [-4.22, 3.15, 42.76], [1.38, 3.15, 42.76], [0.68, 1.93, 40.71], [-3.52, 1.93, 40.71], [-5.62, 3.15, 40.71], [2.79, 5.57, 38.69], [-4.22, 3.15, 38.67], [1.38, 3.15, 38.67], [0.68, 1.94, 36.62], [-3.53, 1.93, 36.63], [-5.62, 3.15, 36.62], [2.79, 5.58, 34.62], [-4.21, 3.14, 34.59], [1.37, 3.16, 34.6], [0.59, 1.99, 32.57], [-3.56, 1.9, 32.51], [-5.63, 3.17, 32.57]], "largest_force_eV_per_A": 0.039}, "notes_on_the_results": {"warnings": ["GeTe's bare levels, and so the dipole, are those of its partly filled plane, and may be far from a real surface's. So may the line-up, where the crystals hardly bond.", "The Fermi level has reached r²SCAN's own conduction band, whose carriers hold it back, so the barriers are less sure. The edges are read just behind the relaxed atoms.", "The joined cell has rearranged, moving an atom of Ge in GeTe by 2.1 Å, and another search could end elsewhere.", "The crystals have begun to react or mix, and the values include that. These atoms have lost at least half of their shortest bonds to their own crystal, and are bonded to the other: 1 Te of GeTe (from Ge to Cu)."]}, "run_times": ["structure search with the learned potential PET-MAD and D3 (110 atoms): 203 s on 16 vCPUs (AMD EPYC).", "r²SCAN+rVV10 potentials and edges of a bulk crystal in our DFT code (2 atoms): 3 s on 16 vCPUs (AMD EPYC).", "HSE06 band edges of a bulk crystal in our DFT code (2 atoms): 5 s on 16 vCPUs (AMD EPYC).", "r²SCAN+rVV10 relaxation of a slab in our DFT code, 5 runs (54 to 110 atoms): 56 to 538 s each on 16 vCPUs (AMD EPYC, Intel Xeon).", "r²SCAN+rVV10 single point of a slab in our DFT code, 2 runs (110 atoms): 309 to 352 s each on 60 vCPUs (AMD EPYC, Intel Xeon).", "r²SCAN+rVV10 single point of a slab in our DFT code, 3 runs (54 to 56 atoms): 240 to 338 s each on 16 vCPUs (Intel Xeon)."]}